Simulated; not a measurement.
{"material": "F-43m AlP(110) on P-43m Cu₃NbSe₄(110)", "family": "junctions of semiconductors and insulators", "design": {"substrate": "Cu3NbSe4", "film": "AlP", "fit": 1}, "method": "One abrupt interface between two stoichiometric slabs in vacuum, at 0 K, with the film strained to the substrate. Indices are on the axes of each space group's standard setting. Each crystal was relaxed beforehand in r²SCAN+rVV10 in VASP. The learned potential PET-MAD ranked its faces and endings, and with D3 chose the arrangement, and but for magnetic metals and some other magnets set the film's thinning and inner displacements and each slab's far face, which DFT holds as they are. r²SCAN+rVV10 in our DFT code (PAW, 480 eV, dipole correction) relaxed up to 6 Å on each side of the interface, and the same atoms of each slab alone, for up to three pairs of endings. The values are those of the pair with the highest work of separation less the cost of its two cuts, which is the potential's less what the bare slabs gain in DFT. Band edges are those of the unstrained bulk crystals in HSE06, plus any spin–orbit shift from r²SCAN in VASP, lined up by the atoms' potentials in each slab's middle, and followed to the interface along any field there.", "check_against_measurements": {"summary": "The valence offsets were compared with published measurements on 103 pairs, whatever face was measured, and the conduction offsets on 40, many of them derived from measured gaps. They were 0.91 and 0.93 eV off (root mean square). Half of the valence offsets were within 0.38 eV, but 19 missed by over 1 eV, and the worst by 3.9 eV. Sorted afterwards, those with a face that is said to be made neutral by a partly filled plane, or with a warning of a field, did no better than predicting no change, and those with a gap of over 6 eV were about 1.2 eV off. The work and the dipole are unchecked. About a fifth of the library was added after this comparison: most of its magnets, ordered alloys and semimetals, every crystal of over 24 atoms, and those with Pr, Nd or a noble gas.", "properties": {"valence offset": {"bar": "missed, with a mean error in a change of 0.92 eV, against a bar of 0.35 and 1.76 for predicting no change", "least_change_taken_as_resolved": "0.95 eV"}, "conduction offset": {"bar": "missed, with a mean error in a change of 0.70 eV, against a bar of 0.35 and 1.42 for predicting no change", "least_change_taken_as_resolved": "0.95 eV"}}}, "known_limit": "Our DFT code often warns that a k-mesh, which is shifted off Γ, lacks the crystal's symmetry. For 107 bulk crystals with that warning, the HSE06 gaps were within 0.1 eV of VASP's. Its effect on the slabs is untested.", "warnings": ["Nothing tests how far the two crystals would react in time, or whether this interface could be grown. Other faces, endings or oxygen contents can give very different values."], "caution": "Some of these results are doubtful; see the notes after them.", "substrate": {"formula": "Cu3NbSe4", "space_group": "P-43m", "lattice_lengths_A": [5.622, 5.622, 5.622], "face": "(110)", "cells_in_the_ending": 1, "outer_planes_before_relaxing": "CuSe, CuNbSe₂ at 2.0 Å (the cut goes through a plane of Cu₂Se₂, and leaves it partly filled, with CuSe)", "on_the_relaxed_bare_face": "each element's outermost atom lies at a depth of 0.0 Å for Se, 0.4 Å for Cu and 2.0 Å for Nb", "hse06_gap_eV": 2.15, "r2scan_rvv10_gap_without_spin_orbit_coupling_eV": 1.51, "spin_orbit_coupling_included": true, "bare_ionisation_energy_eV": 5.36, "bare_electron_affinity_eV": 3.22}, "film": {"formula": "AlP", "space_group": "F-43m", "lattice_lengths_A": [5.464, 5.464, 5.464], "face": "(110)", "cells_in_the_ending": 1, "outer_planes_before_relaxing": "AlP, AlP at 1.9 Å", "on_the_relaxed_bare_face": "each element's outermost atom lies at a depth of 0.0 Å for P and 0.6 Å for Al", "note": "The lattice lengths are the unstrained crystal's, and the bare levels the strained film's.", "hse06_gap_eV": 2.27, "r2scan_rvv10_gap_without_spin_orbit_coupling_eV": 1.86, "spin_orbit_coupling_included": false, "bare_ionisation_energy_eV": 6.44, "bare_electron_affinity_eV": 4.18}, "fit": "2 cells of AlP(110) on 1 of Cu₃NbSe₄(110), with [001] along [001], in 44.7 Å² and 88 atoms; the film is strained by +2.9% and +2.9% in the plane and −1.4% along its normal", "values": {"valence_offset_eV": -0.55, "conduction_offset_eV": -0.43, "work_of_separation_J_per_m2": 0.93, "shortest_distance_across_A": 2.21, "interface_dipole_eV": 0.53, "alignment": "staggered (type II), with the lower conduction edge in AlP and the higher valence edge in Cu₃NbSe₄"}, "standard_errors": {}, "definitions": {"valence_offset_eV": "The film's valence edge less the substrate's.", "conduction_offset_eV": "The film's conduction edge less the substrate's.", "work_of_separation_J_per_m2": "The energy to part the interface into two relaxed slabs, with the film still strained.", "shortest_distance_across_A": "The shortest distance between an atom of the substrate and one of the film.", "interface_dipole_eV": "How far joining raises the film's levels against the substrate's, from where a common vacuum level puts them."}, "search": ["the learned potential PET-MAD, with D3's dispersion, relaxed 32 placings, and has a work of separation of 0.93 J/m² for this one", "Cu₃NbSe₄ ends, before relaxing and in one cell of its face, in CuSe, CuNbSe₂ at 2.0 Å (the cut goes through a plane of Cu₂Se₂, and leaves it partly filled, with CuSe)", "AlP ends, before relaxing and in one cell of its face, in AlP, AlP at 1.9 Å"], "other_endings": [], "bonding": "shortest distance across 2.21 Å (P–Cu, the film's atom first); contacts within 1.17 times their covalent radii and 0.7 Å of both atoms' shortest: P–Cu 2.2 per nm² at 2.21 Å, Al–Se 2.2 per nm² at 2.53 Å", "structure": {"cell_A": [[5.622, 0.0, 0.0], [0.0, 7.951, 0.0], [0.0, 0.0, 57.6]], "symbols": "Se Cu Cu Nb Se Se Se Cu Cu Se Cu Nb Se Se Se Cu Cu Se Cu Nb Se Se Se Cu Cu Se Cu Nb Se Se Se Cu Cu Se Cu Nb Se Se Se Cu Cu Se Cu Nb Se Se Cu Se Al P Al P Al P Al P Al P Al P Al P Al P Al P Al P Al P Al P Al P Al P Al P Al P Al P Al P Al P Al P", "substrate_atoms": 48, "positions_from_the_learned_potential_A": [[4.3, 0.24, 7.27], [3.05, 2.12, 7.76], [0.01, 0.03, 9.29], [2.81, 7.94, 9.24], [1.38, 2.06, 9.38], [1.4, 6.0, 9.24], [4.23, 3.98, 11.25], [2.76, 5.95, 11.24], [2.85, 1.96, 11.3], [4.21, 7.91, 11.25], [0.0, 3.98, 13.25], [2.81, 3.98, 13.25], [1.4, 5.98, 13.25], [1.4, 1.98, 13.25], [4.23, 0.0, 15.23], [2.81, 1.99, 15.24], [2.81, 5.96, 15.24], [4.23, 3.98, 15.25], [0.0, 0.0, 17.23], [2.81, 0.0, 17.23], [1.4, 2.0, 17.23], [1.4, 5.95, 17.23], [4.23, 3.98, 19.2], [2.81, 5.96, 19.21], [2.81, 1.99, 19.21], [4.23, 0.0, 19.23], [0.0, 3.98, 21.2], [2.81, 3.98, 21.2], [1.4, 5.98, 21.2], [1.4, 1.98, 21.2], [4.23, 0.0, 23.18], [2.81, 1.99, 23.19], [2.81, 5.96, 23.19], [4.23, 3.98, 23.2], [0.0, 0.0, 25.18], [2.81, 0.0, 25.18], [1.4, 2.0, 25.18], [1.4, 5.95, 25.18], [4.24, 3.96, 27.15], [2.84, 5.94, 27.14], [2.8, 2.0, 27.16], [4.22, 0.0, 27.17], [0.05, 3.98, 29.11], [2.85, 3.96, 29.17], [1.43, 5.97, 29.11], [1.45, 2.01, 29.15], [2.43, 5.66, 31.26], [4.28, 4.12, 31.15], [3.1, 6.14, 49.76], [4.19, 4.15, 50.33], [5.51, 4.15, 48.37], [1.26, 6.13, 48.3], [2.71, 6.14, 46.38], [4.1, 4.15, 46.41], [5.5, 4.15, 44.49], [1.26, 6.13, 44.49], [2.69, 6.13, 42.59], [4.07, 4.15, 42.59], [5.5, 4.15, 40.68], [1.26, 6.13, 40.68], [2.69, 6.13, 38.78], [4.07, 4.15, 38.78], [5.51, 4.15, 36.89], [1.27, 6.14, 36.88], [2.72, 6.12, 34.97], [4.07, 4.14, 34.98], [0.06, 4.1, 33.25], [1.29, 6.16, 33.08], [3.1, 2.16, 49.76], [4.19, 0.17, 50.33], [5.51, 0.17, 48.37], [1.26, 2.16, 48.3], [2.71, 2.16, 46.38], [4.1, 0.17, 46.41], [5.5, 0.17, 44.49], [1.26, 2.16, 44.49], [2.69, 2.16, 42.59], [4.07, 0.17, 42.59], [5.5, 0.17, 40.68], [1.26, 2.16, 40.68], [2.69, 2.16, 38.78], [4.07, 0.17, 38.78], [5.51, 0.18, 36.89], [1.27, 2.16, 36.87], [2.66, 2.18, 34.92], [4.05, 0.19, 34.97], [0.24, 0.28, 33.5], [1.39, 2.18, 32.93]], "relaxed_positions_A": [[4.3, 0.24, 7.27], [3.05, 2.12, 7.76], [0.01, 0.03, 9.29], [2.81, 7.94, 9.24], [1.38, 2.06, 9.38], [1.4, 6.0, 9.24], [4.23, 3.98, 11.25], [2.76, 5.95, 11.24], [2.85, 1.96, 11.3], [4.21, 7.91, 11.25], [0.0, 3.98, 13.25], [2.81, 3.98, 13.25], [1.4, 5.98, 13.25], [1.4, 1.98, 13.25], [4.23, 0.0, 15.23], [2.81, 1.99, 15.24], [2.81, 5.96, 15.24], [4.23, 3.98, 15.25], [0.0, 0.0, 17.23], [2.81, 0.0, 17.23], [1.4, 2.0, 17.23], [1.4, 5.95, 17.23], [4.23, 3.98, 19.2], [2.81, 5.96, 19.21], [2.81, 1.99, 19.21], [4.23, 0.0, 19.23], [0.0, 3.98, 21.2], [2.81, 3.98, 21.2], [1.4, 5.98, 21.2], [1.4, 1.98, 21.2], [4.23, 0.0, 23.18], [2.81, 1.99, 23.19], [2.81, 5.96, 23.19], [4.23, 3.98, 23.2], [0.0, 0.0, 25.18], [2.81, 0.0, 25.18], [1.4, 2.0, 25.18], [1.4, 5.95, 25.18], [4.25, 3.96, 27.14], [2.85, 5.94, 27.15], [2.8, 2.0, 27.16], [4.23, 0.0, 27.17], [0.05, 3.99, 29.11], [2.85, 3.96, 29.16], [1.42, 5.97, 29.12], [1.44, 2.02, 29.14], [2.44, 5.69, 31.25], [4.26, 4.14, 31.16], [3.11, 6.14, 49.77], [4.19, 4.15, 50.35], [5.52, 4.15, 48.39], [1.26, 6.14, 48.32], [2.71, 6.14, 46.39], [4.1, 4.15, 46.43], [5.51, 4.15, 44.51], [1.26, 6.14, 44.51], [2.7, 6.14, 42.61], [4.07, 4.15, 42.61], [5.51, 4.15, 40.7], [1.26, 6.14, 40.7], [2.7, 6.14, 38.8], [4.07, 4.15, 38.8], [5.51, 4.15, 36.9], [1.27, 6.14, 36.88], [2.72, 6.12, 34.97], [4.07, 4.14, 34.99], [0.05, 4.09, 33.26], [1.29, 6.15, 33.08], [3.11, 2.17, 49.77], [4.19, 0.18, 50.35], [5.52, 0.18, 48.39], [1.26, 2.16, 48.32], [2.71, 2.17, 46.39], [4.1, 0.18, 46.43], [5.51, 0.18, 44.51], [1.26, 2.17, 44.51], [2.7, 2.17, 42.61], [4.07, 0.18, 42.61], [5.51, 0.18, 40.7], [1.26, 2.17, 40.7], [2.7, 2.17, 38.8], [4.07, 0.18, 38.8], [5.51, 0.18, 36.9], [1.28, 2.16, 36.88], [2.66, 2.18, 34.92], [4.05, 0.18, 34.98], [0.23, 0.26, 33.49], [1.38, 2.17, 32.93]], "largest_force_eV_per_A": 0.024}, "notes_on_the_results": {"warnings": ["Cu₃NbSe₄'s bare levels, and so the dipole, are those of its partly filled plane, and may be far from a real surface's. So may the line-up, where the crystals hardly bond."]}, "run_times": ["structure search with the learned potential PET-MAD and D3 (88 atoms): 201 s on 16 vCPUs (AMD EPYC).", "r²SCAN+rVV10 potentials and edges of a bulk crystal in our DFT code, 2 runs (2 to 8 atoms): 6 to 12 s each on 16 vCPUs (AMD EPYC).", "HSE06 band edges of a bulk crystal in our DFT code, 2 runs (2 to 8 atoms): 4 to 23 s each on 16 vCPUs (AMD EPYC).", "r²SCAN+rVV10 relaxation of a slab in our DFT code, 3 runs (40 to 88 atoms): 35 to 155 s each on 16 vCPUs (Intel Xeon).", "r²SCAN+rVV10 single point of a slab in our DFT code, 3 runs (40 to 88 atoms): 31 to 207 s each on 16 vCPUs (AMD EPYC, Intel Xeon)."]}